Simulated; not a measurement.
{"what": "One Ar atom of 50 eV hits a rearranged form of amorphous Si₃N₄ with NH₂ and NH, along the normal, as an ion from a plasma would", "aimed_at": "point 2 of an evenly scattered sequence", "series": "Other records change one of the energy, the projectile, the angle, the aim and the surface.", "method": "Born–Oppenheimer dynamics on r²SCAN forces from plane-wave PAW DFT in VASP, at a cutoff of 400 eV, with the PAW files Si_GW, N_GW_new, H_GW and Ar_GW, the Γ point, Gaussian smearing of 0.08 eV and no dipole correction. Our script moved the atoms by velocity Verlet, with a varying time step. The slab was relaxed in r²SCAN, to forces of 0.04 eV/Å, and starts at rest, with no thermal or zero-point motion. The Ar arrives as a neutral atom with 50 eV far from the surface, and stands for an ion that has been neutralised on its way in. The atoms at the slab's back are on weak springs, with friction and a mass of at least 16 daltons, so that they take up the shock as a deep solid would. Atoms over 6.1 Å to the side of the first contact have a weaker friction, which takes up what would have spread sideways, unless the projectile has touched them or they're off their sites. Spin-polarised states are tried as atoms come loose. They're also tried every 70 steps while a bond is broken. Up to 32 more trials come every four steps while a recoil of B, C, N, O, S, Se, Mo or W that has been torn from its bonds has no moment, or has come back with a high spin (when a lower one is tried), and up to 20 of them every ten steps while a bond is broken and there's no spin. A torn recoil counts as loose. If a trial's state is lower, and the atom or group that gains the moment is loose, that gets the difference back as motion, having been pulled back by too high a state. Otherwise the difference is lost. Whatever comes clear of the slab is taken out of the cell, and its energy is corrected for the rest of its way by calculating it and the slab apart. The run ends 60 fs after the last atom had 1 eV or was on its way out, or at a limit of time or steps. It goes on for up to 510 fs after the hardest collision while a halogen, or a projectile heavier than He, is driven in and most of the energy is potential, since it may then rebound. If a bond has changed, an atom other than H is over 2 Å from its place, or the slab has gained or lost an atom, it's then relaxed with its back held, which is a sudden quench.", "surface": "The slab was cut from a glass that learned NEP potentials quenched from the melt, and that r²SCAN+rVV10 relaxed to zero stress. Its lower part is held, and the cut bonds there are capped with H. The learned PET-MAD-S 1.6 annealed both the glass and the slab's top, and r²SCAN+rVV10 then chose among several forms. This is one patch of 1.2 nm² of one glass, whose sites differ from each other and from other patches'. Its top has tetrahedra that share an edge, which may be unusually reactive. All that, and any count in its name, describes the surface as it was first made. A further search with nothing added, on learned potentials and then in DFT, found a rearranged form, which is the start here. Its energy against the first, in eV a cell, is -0.89 in r²SCAN+rVV10, -1.07 in RPBE and -0.80 in rev-vdW-DF2. Back bonds broken: 3 Si–N. New ones: 2 Si–N. It has 2 more NH and 1 fewer NH₂. Pairs of tetrahedra that share an edge, which may be unusually reactive: 6, against 5 at first. A real surface needn't have this form. For this impact it was repeated sideways, to 2 times the area. The cell is Si₆₂N₉₂H₅₆, over 233 Å², and 10.2 Å thick. Here only 54 atoms count as its back, and the rest are free.", "known_errors": "This is one trajectory, and no yield or mean. The first collision changes smoothly with the aim and the energy, but what leaves and what damage stays can change wholly with a shift of a few tenths of an Å, as a real surface's vibrations would bring. The surface is undamaged, where one under a plasma is soon disordered. The electrons stay in their ground state, so an ion's neutralisation energy and any heating of the electrons are left out. Along the part of its path that lies no more than 1 Å outside the slab, Lindhard and Scharff's formula puts the projectile's loss to them at 2.8 eV (6% of its energy), which is only a rough guide for so slow an atom, and ignores the slab's gap, which should lessen it. The usual cells' sizes and frictions were tested with the learned potential NEP89 and a ZBL repulsion, on 780 impacts of Ar at 25 to 75 eV on 13 surfaces, against cells of about 800 to 1,500 atoms, which for the amorphous ones were wider but no deeper. The projectile's fate was the same in 97%, and the energy that it kept differed by a mean 0.4% of the impact's. Where either cell lost an atom off its top, both lost as many in about 70%. The counts of broken bonds differed by 28% of their mean. This sort of impact hasn't been checked against measurements.", "depths": "Depths count down from the host's top, which is the highest atom of its own elements in the slab at rest, outside any loose molecule, and are negative above that. Bonds are judged by distance.", "first_atoms_near_the_line_of_flight_in_r²SCAN": [{"atom": "N", "depth_Å": 3.13, "off_the_line_by_Å": 1.32, "bonded_to": "2 Si and 1 H", "its_shortest_bond_Å": 1.03, "Bader_charge_e": -2.04}, {"atom": "N", "depth_Å": 2.81, "off_the_line_by_Å": 1.86, "bonded_to": "3 Si", "its_shortest_bond_Å": 1.73, "Bader_charge_e": -2.31}, {"atom": "Si", "depth_Å": 3.79, "off_the_line_by_Å": 0.45, "bonded_to": "4 N", "its_shortest_bond_Å": 1.67, "Bader_charge_e": 3.09}, {"atom": "H", "depth_Å": 3.08, "off_the_line_by_Å": 1.93, "bonded_to": "1 N", "its_shortest_bond_Å": 1.01, "Bader_charge_e": 0.52}], "outcome_in_r²SCAN": "The Ar is reflected, and keeps 1.72 eV (3.4% of its energy). Nothing else leaves within 294 fs. The impact reaches the slab's back, so the slab wasn't relaxed.", "the_trajectory_in_r²SCAN": {"fs": 294, "steps": 310, "the_projectile's_greatest_depth_Å": 2.88, "its_closest_approaches_Å": {"H": 1.9, "N": 1.74, "Si": 1.41}, "falls_to_a_lower_electronic_state": ["0.03 eV at 42 fs"], "what_came_clear": [{"what": "Ar", "through": "the top", "clear_after_fs": 234, "kinetic_energy_far_away_eV": 1.72, "degrees_from_the_normal": 25, "turned_by_degrees": 155, "cost_of_the_rest_of_its_way_when_taken_out_eV": 0.02}], "greatest_kinetic_energy_of_one_of_the_slab's_atoms_eV": {"Si": {"in_the_trajectory": 12.04, "from_a_head-on_collision_of_two_free_atoms": 48.48}, "N": {"in_the_trajectory": 10.38, "from_a_head-on_collision_of_two_free_atoms": 38.44}, "H": {"in_the_trajectory": 1.79, "from_a_head-on_collision_of_two_free_atoms": 4.8}}, "where_the_energy_is_at_the_end_eV": {"the_motion_of_all_that_left": 1.72, "the_motion_of_all_that_stayed": 8.41, "potential_energy": 19.72, "taken_up_by_friction": 20.33, "lost_in_changes_of_electronic_state": 0.03, "lost_by_the_total's_error": -0.21}, "some_steps": {"columns": ["fs", "the projectile's depth, Å", "its kinetic energy, eV", "its nearest atom, Å", "the slab's kinetic energy, eV", "the potential energy, eV"], "rows": [[0.8, -0.95, 50.03, "H 3.04", 0.0, -0.03], [5.0, -0.3, 50.02, "H 2.95", 0.0, -0.02], [9.2, 0.35, 49.88, "H 3.00", 0.0, 0.1], [13.4, 0.99, 48.92, "N 2.52", 0.01, 1.03], [17.6, 1.63, 44.63, "N 2.03", 0.19, 5.12], [22.9, 2.35, 28.6, "Si 1.56", 3.42, 17.89], [25.9, 2.64, 13.24, "Si 1.41", 11.01, 25.78], [32.7, 2.87, 3.44, "Si 1.86", 22.85, 23.63], [60.8, 2.5, 4.42, "H 2.48", 14.24, 29.47], [107.5, 1.57, 1.6, "N 2.46", 12.67, 28.72], [176.9, -0.02, 1.55, "H 2.62", 11.13, 24.71], [219.8, -1.12, 1.73, "H 2.91", 10.74, 21.79], [260.0, null, null, null, 9.33, 20.69]]}}, "the_hardest_collision": {"about": "The step with the greatest force on the projectile, before anything had left. Its potential energy counts from the slab at rest and the projectile far away, and is a single point in each method on r²SCAN's structures.", "fs": 25.9, "depth_Å": 2.64, "nearest_atom": "Si", "distance_Å": 1.41, "r²SCAN_force_eV_per_Å": 70.2, "the_projectile's_kinetic_energy_eV": 13.24, "potential_energy_eV": {"r²SCAN": 25.77, "r²SCAN+rVV10": 25.58, "PBEsol": 24.68, "RPBE": 26.37}, "the_methods'_spread": "1.69 eV, which is 3% of the impact's energy"}, "tests": [{"test": "The whole impact again in PBEsol, on the slab relaxed in that at the same lattice", "outcome": "The Ar is reflected, and keeps 1.40 eV (2.8% of its energy). Knocked out through the back: N. The impact reaches the slab's back, so the slab wasn't relaxed.", "the_projectile's_greatest_depth_Å": 2.94, "the_fastest_recoil_eV": 13.23}, {"test": "The whole impact again in RPBE, on the slab relaxed in that at the same lattice", "outcome": "The Ar is reflected, and keeps 2.21 eV (4.4% of its energy). Nothing else leaves within 294 fs. The impact reaches the slab's back, so the slab wasn't relaxed.", "the_projectile's_greatest_depth_Å": 3.02, "the_fastest_recoil_eV": 12.4}], "starting_structure": {"about": "36 atoms at and beneath the first contact, relaxed in r²SCAN. All places are in Cartesian Å, with x and y from the aim, and z from the host's top. The line of flight crosses x = y = 0 at z = 2.73.", "cell": [[-10.136, 10.854, 0.0], [-11.321, -10.854, 0.0], [0.0, 0.0, 24.2]], "r²SCAN_gap_on_these_k-points_eV": 4.22, "atoms": ["H -2.69 -1.21 0.19", "H -3.34 0.26 -0.24", "N -3.26 -0.72 -0.50", "H -1.96 2.40 -0.88", "H -3.27 3.30 -1.33", "H 4.13 0.09 -1.36", "N -2.82 2.39 -1.43", "N 4.73 0.78 -1.81", "N -1.77 -2.48 -2.03", "H 2.77 -1.58 -2.11", "Si -2.78 -1.04 -2.12", "N 3.35 -2.32 -2.50", "Si -2.46 -3.99 -2.51", "H 1.47 -3.74 -2.60", "N 0.50 -4.01 -2.77", "N -1.84 0.29 -2.81", "Si -2.61 1.82 -3.06", "H 1.21 1.50 -3.08", "N 0.49 -1.22 -3.13", "Si -0.44 -2.62 -3.14", "N -4.23 -1.11 -3.15", "N -4.24 1.67 -3.72", "Si -0.44 0.03 -3.79", "H 1.26 -1.38 -3.80", "N 0.63 1.31 -3.88", "N -1.67 2.89 -4.13", "Si 3.72 -2.02 -4.17", "N 1.05 3.86 -4.20", "N 4.09 -0.29 -4.32", "N -1.33 -2.74 -4.62", "Si -0.06 2.66 -4.63", "N 2.39 -2.54 -5.14", "N -1.01 -0.15 -5.43", "Si -1.83 -1.62 -5.82", "N -0.17 2.46 -6.35", "Si -1.15 1.03 -6.66"]}, "run_times": ["r²SCAN relaxation in VASP (210 atoms): 3,428 s on 32 vCPUs (Intel Xeon).", "single points of a free atom or molecule in VASP, in several spin states (r²SCAN) (1 atoms): 32 s on 16 vCPUs (AMD EPYC).", "a leg of a r²SCAN trajectory in VASP, 7 runs (211 atoms): 2,688 to 7,461 s each on 32 vCPUs (AMD EPYC).", "single points in VASP (r²SCAN, r²SCAN+rVV10, PBEsol, RPBE), 2 runs (210 to 211 atoms): 392 to 425 s each on 32 vCPUs (AMD EPYC, Intel Xeon).", "single points of a free atom or molecule in VASP, in several spin states (r²SCAN, r²SCAN+rVV10, PBEsol, RPBE) (1 atoms): 54 s on 16 vCPUs (AMD EPYC).", "r²SCAN single point in VASP, with Bader's charges by critic2 (210 atoms): 296 s on 32 vCPUs (AMD EPYC).", "PBEsol relaxation in VASP (210 atoms): 1,469 s on 32 vCPUs (AMD EPYC).", "single points of a free atom or molecule in VASP, in several spin states (PBEsol), 2 runs (1 atoms): 13 to 15 s each on 16 vCPUs (AMD EPYC).", "a leg of a PBEsol trajectory in VASP, 7 runs (211 atoms): 821 to 7,477 s each on 32 vCPUs (AMD EPYC, Intel Xeon).", "RPBE relaxation in VASP (210 atoms): 2,313 s on 32 vCPUs (Intel Xeon).", "single points of a free atom or molecule in VASP, in several spin states (RPBE) (1 atoms): 24 s on 16 vCPUs (AMD EPYC).", "a leg of a RPBE trajectory in VASP, 7 runs (211 atoms): 3,573 to 7,518 s each on 32 vCPUs (AMD EPYC, Intel Xeon)."]}